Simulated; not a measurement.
{"title": "Ordered monolayers of R–COOH (R = 12,12,12-trifluorododecyl) on bare RuAl(110)", "method": "Plane-wave PAW DFT in VASP 6.6.1, at 0 K with no vibrations. rev-vdW-DF2 relaxed the structures, and r²SCAN+rVV10, optB88-vdW and BEEF-vdW are single points on those. The three vdW-DFs use VASP's recommended PAW datasets at 500 eV, and r²SCAN+rVV10 harder ones at 600 eV. The single points have real-space projectors, a dipole correction and on a metal a finer mesh of k-points than the relaxations. Smearing is Gaussian, of 0.15 eV on a metal and otherwise 0.03, and energies are extrapolated to none. At each density, rigid molecules with extended chains were packed from random starts, the learned potential PET-MAD-S with D3 relaxed and varied the best of those, and DFT relaxed the lowest few. The free molecule is the lowest of up to four conformers, with its chain extended.", "known_errors": "This kind of calculation missed our marks against measured monolayers, each of which was compared at its measured density, or else at the one with the lowest energy per molecule. For 33 layers the change of work function was off by 0.5 to 0.6 eV (69 to 87%, by the functional), mostly too negative, which is about as poor as guessing one value. Only 8 of those were measured from a clean face, and there rev-vdW-DF2 was off by 0.4 eV (56%). The tilts of 22 were off by 23° (109%), mostly too large. The thicknesses of 13 were off by 18%, and the densities of 18 by 19%, both mostly too small. The energies are unchecked. A second, harder search of 55 random layers found a packing over 0.1 eV lower for 3 of them, by up to 0.3 eV (16%). It moved their changes of work function, which depend strongly on the packing, by about 0.14 eV (12%) on average, and by up to 1.6 eV. Finer k-points moved 16 layers' energies by at most 0.02 eV (0.3% on average). The layer is a perfect crystal with at most three molecules in its cell, on a flat face. So small a cell can space the heads unevenly, which overstates a layer's crowding. A real layer has disordered chains, domains and pinholes, and may rebuild the face, as thiolates do on Cu, Ag and Au by binding adatoms. The search started from the stated form of the head, with acidic protons free to move, so another form may be lower. No barrier to forming the layer, or to its falling apart, was calculated. The energies leave out the entropy that a gas loses on binding, and any solvent, so they don't by themselves say which density forms. ", "face": {"name": "bare RuAl(110)", "made": "The slab was cut from the bulk crystal, with 4 atomic layers. The lowest 2 are held at the bulk's places. It keeps the lattice constants of r²SCAN+rVV10, and was relaxed again in each layer's own cell.", "caveat": "In r²SCAN+rVV10 this slab is slightly lower with weak magnetic moments, which may be an artefact of the functional."}, "molecule": {"formula": "C₁₃H₂₃F₃O₂", "smiles": "OC(=O)CCCCCCCCCCCC(F)(F)F", "R": "12,12,12-trifluorododecyl"}, "equation": "R–COOH → RCOO* + ½ H₂", "notation": "* marks what is on the face, and a negative energy is downhill from the clean face and the gas. A tilt is from the face's normal, and the thickness runs from the clean face's highest atom to each molecule's highest, both other than H, and is averaged over the cell's molecules. The change of work function is that of the vacuum level over the face, against that under the slab.", "layers": [{"molecules_per_nm²": 3.99, "area_per_molecule_Å²": 25.1, "molecules_in_the_cell": 1, "k_points": "9×9", "energy_of_the_equation_per_molecule_eV": {"rev-vdW-DF2": -2.29, "r²SCAN+rVV10": -2.34, "optB88-vdW": -2.78, "BEEF-vdW": -1.97}, "energy_per_area_in_rev-vdW-DF2_eV_per_nm²": -9.1, "change_of_work_function_eV": {"rev-vdW-DF2": 0.08, "r²SCAN+rVV10": 0.11, "optB88-vdW": 0.14, "BEEF-vdW": 0.26}, "work_function_of_the_clean_slab_eV": {"rev-vdW-DF2": 4.97, "r²SCAN+rVV10": 4.81, "optB88-vdW": 4.92, "BEEF-vdW": 4.91}, "tilt_of_each_tail_degrees": [42], "thickness_Å": 15.6, "gauche_bonds_within_the_cell's_tails": 0, "each_molecule's_bonds_to_the_face_Å": ["O–Ru 2.11, O–Ru 2.12"], "packings_relaxed_with_the_potential": 80, "DFT's_other_packings_above_it_eV_per_molecule": [0.03, 0.07]}, {"molecules_per_nm²": 3.19, "area_per_molecule_Å²": 31.3, "molecules_in_the_cell": 2, "k_points": "5×6", "energy_of_the_equation_per_molecule_eV": {"rev-vdW-DF2": -2.23, "r²SCAN+rVV10": -2.32, "optB88-vdW": -2.74, "BEEF-vdW": -1.83}, "energy_per_area_in_rev-vdW-DF2_eV_per_nm²": -7.1, "change_of_work_function_eV": {"rev-vdW-DF2": -0.44, "r²SCAN+rVV10": -0.45, "optB88-vdW": -0.4, "BEEF-vdW": -0.33}, "work_function_of_the_clean_slab_eV": {"rev-vdW-DF2": 4.95, "r²SCAN+rVV10": 4.81, "optB88-vdW": 4.92, "BEEF-vdW": 4.91}, "tilt_of_each_tail_degrees": [56, 55], "thickness_Å": 12.5, "gauche_bonds_within_the_cell's_tails": 0, "each_molecule's_bonds_to_the_face_Å": ["O–Al 1.89, O–Ru 2.16", "O–Ru 2.11, O–Ru 2.14"], "packings_relaxed_with_the_potential": 80, "DFT's_other_packings_above_it_eV_per_molecule": [0.04, 0.05]}], "between_the_densities": {"molecules_per_nm²_with_the_lowest_energy_per_molecule": {"rev-vdW-DF2": 3.99, "r²SCAN+rVV10": 3.99, "optB88-vdW": 3.99, "BEEF-vdW": 3.99}, "one_density_is_within_0.05_eV_of_the_lowest_in_every_method": true, "energy_of_each_added_molecule_eV": {"from 3.19 to 3.99 per nm²": {"rev-vdW-DF2": -2.5, "r²SCAN+rVV10": -2.4, "optB88-vdW": -2.9, "BEEF-vdW": -2.5}}, "note": "An added molecule's energy is a small difference between two layers, which magnifies their errors several times."}, "structure_of_one_layer": {"molecules_per_nm²": 3.99, "cell_Å": [[-2.977, 4.21, 0.0], [-2.977, -4.21, 0.0], [0.0, 0.0, 42.0]], "atoms_Å": ["Ru -2.98 2.10 1.00 held", "Al -4.47 0.00 1.00 held", "Ru 0.00 0.00 3.10 held", "Al -1.49 -2.10 3.10 held", "Ru -2.98 -2.10 5.21", "Al -1.48 0.00 5.23", "Ru -3.04 0.00 7.36", "Al -1.49 2.03 7.28", "Ru -2.98 -2.10 1.00 held", "Al -1.49 0.00 1.00 held", "Ru -2.98 0.00 3.10 held", "Al -1.49 2.10 3.10 held", "Ru -2.98 2.10 5.21", "Al -4.48 0.00 5.23", "Ru -2.91 -4.21 7.41", "Al -1.49 -2.04 7.29", "O -5.58 -0.09 9.51", "C -4.43 -0.19 10.05", "O -3.31 -0.07 9.45", "C -4.39 -0.55 11.53", "C -2.97 -0.73 12.08", "C -2.95 -1.35 13.48", "C -1.54 -1.54 14.02", "C -1.48 -2.26 15.36", "C -0.06 -2.44 15.90", "C 0.00 -3.19 17.23", "C 1.42 -3.36 17.77", "C 1.46 -4.11 19.10", "C 2.86 -4.25 19.68", "C 2.82 -4.87 21.08", "C 4.17 -5.00 21.73", "F 4.76 -3.78 21.95", "F 5.06 -5.71 20.96", "F 4.11 -5.63 22.93", "H -4.97 0.20 12.09", "H -4.96 -1.50 11.62", "H -2.45 0.25 12.09", "H -2.39 -1.36 11.39", "H -3.54 -0.73 14.18", "H -3.47 -2.33 13.45", "H -0.94 -2.11 13.28", "H -1.04 -0.55 14.10", "H -1.96 -3.25 15.27", "H -2.08 -1.70 16.11", "H 0.42 -1.44 16.02", "H 0.55 -2.97 15.14", "H -0.47 -4.18 17.10", "H -0.61 -2.66 17.98", "H 1.89 -2.37 17.89", "H 2.04 -3.90 17.02", "H 1.01 -5.11 18.97", "H 0.81 -3.58 19.83", "H 3.34 -3.26 19.74", "H 3.49 -4.87 19.01", "H 2.38 -5.88 21.05", "H 2.19 -4.27 21.76"]}, "run_times": ["rev-vdW-DF2 relaxation of a molecule in VASP, with the learned potential PET-MAD-S choosing the steps, 2 runs (41 atoms): 472 to 849 s each on 32 vCPUs (AMD EPYC).", "single points of a molecule in VASP, in rev-vdW-DF2, optB88-vdW, BEEF-vdW (41 atoms): 527 s on 32 vCPUs (AMD EPYC).", "single points of a molecule in VASP, in r²SCAN+rVV10 (41 atoms): 388 s on 32 vCPUs (Intel Xeon).", "rev-vdW-DF2 relaxation of a molecule in VASP, with the learned potential PET-MAD-S choosing the steps (2 atoms): 160 s on 8 vCPUs (AMD EPYC).", "single points of a molecule in VASP, in rev-vdW-DF2, optB88-vdW, BEEF-vdW (2 atoms): 206 s on 8 vCPUs (AMD EPYC).", "single points of a molecule in VASP, in r²SCAN+rVV10 (2 atoms): 183 s on 8 vCPUs (AMD EPYC).", "search over packings with the learned potential PET-MAD-S and D3 (56 atoms): 298 s on 16 vCPUs (AMD EPYC).", "rev-vdW-DF2 relaxation in VASP, with the learned potential PET-MAD-S choosing the steps, 6 runs (56 to 120 atoms): 883 to 3,929 s each on 32 vCPUs (AMD EPYC, Intel Xeon).", "rev-vdW-DF2 relaxation in VASP, with the learned potential PET-MAD-S choosing the steps, 6 runs (16 to 40 atoms): 523 to 2,217 s each on 16 vCPUs (AMD EPYC, Intel Xeon).", "single points in VASP, in rev-vdW-DF2, optB88-vdW, BEEF-vdW, 4 runs (56 to 120 atoms): 1,701 to 5,833 s each on 32 vCPUs (AMD EPYC).", "single points in VASP, in rev-vdW-DF2, optB88-vdW, BEEF-vdW, 4 runs (16 to 40 atoms): 1,184 to 2,850 s each on 16 vCPUs (AMD EPYC, Intel Xeon).", "single points in VASP, in r²SCAN+rVV10, 4 runs (16 to 120 atoms): 2,075 to 8,012 s each on 32 vCPUs (AMD EPYC, Intel Xeon).", "single points in VASP, in rev-vdW-DF2, with spin, 2 runs (56 to 120 atoms): 863 to 1,852 s each on 32 vCPUs (AMD EPYC).", "search over packings with the learned potential PET-MAD-S and D3 (120 atoms): 479 s on 32 vCPUs (AMD EPYC)."]}